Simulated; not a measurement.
{"formula": "FrNaCdSe2", "space_group": "I-4m2", "property": "Bader charges", "method": {"name": "r²SCAN+rVV10, with Bader's analysis of the density", "program": "our DFT code", "known_error": "In our tests on over 100 crystals, our DFT code's and VASP's mean charges of an element differed by 0.01 e in the median, and by about 0.3 e at most, in perchlorates, where our DFT code's match a calculation with all the electrons."}, "notes": ["A Bader charge is not an oxidation state: in a salt it's usually smaller, and in an alloy it also counts how the atoms share the space.", "Our own script averages the atoms' charges, and gives any maximum of the density on a bond between two like atoms of a non-metal or metalloid to those atoms.", "The values leave out spin–orbit coupling.", "The remaining notes are on the crystal's structure and ground state.", "Nearly all the compounds of Fr from which the hull is built are copies of like elements' compounds, so a missing competing phase is likelier than usual.", "The gap in r²SCAN+rVV10 is typically 20 to 30% too narrow, by our tests.", "With spin–orbit coupling a gap in r²SCAN+rVV10 is usually too narrow, so it needn't be nearer the real one than the gap without."], "values": {"mean_charges_e": {"Fr": 0.8, "Na": 0.81, "Cd": 0.65, "Se": -1.13}, "mean_basin_volumes_Å3": {"Fr": 43.0, "Na": 8.8, "Cd": 23.1, "Se": 39.3}}, "structure": {"cell": {"a": 4.554, "c": 14.812}, "sites": [["Fr", "2a", 0, 0, 0], ["Na", "2c", 0, 0.5, 0.25], ["Cd", "2d", 0, 0.5, 0.75], ["Se", "4e", 0, 0, 0.3545]], "relaxed_in": "r²SCAN+rVV10", "starting_structure": "a guess, made by putting other elements into another crystal's structure, with its cell estimated from like compounds, by learned potentials and a fit to DFT's volumes"}, "ground_state": {"method": "r²SCAN+rVV10", "program": "our DFT code", "energy_above_hull_meV_per_atom": 0, "magnetic_order": "none"}, "run_times": {"this_property": ["Our DFT code, r²SCAN+rVV10 single point with Bader charges (5 atoms, 243 k-points): 20 s on 4 vCPUs (Intel Xeon)."]}}